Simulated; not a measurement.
{"series": "Cu in place of W at the dislocations of W", "what_changes": "the dislocation", "about": "These values are gathered from the members' own records, and the series may have further members that aren't given here. A pair of members is compared in the methods that have both. The methods disagree on it if two put it in opposite orders, each by more than any stated margin, and it's otherwise too close to tell if one is within that margin. Signs are counted likewise. A percentage is null where the mean size is within the margin. Agreement between methods doesn't show that they're right.", "quantities": [{"quantity": "the binding energy at the best place found, in eV (positive for attraction)", "methods_and_checks": ["Plane-wave PAW DFT, on periodic arrays of dislocations 1 to 4 nm apart. PBEsol relaxed the structures, or RPBE those of Fe, Co and Ni, and the other methods are single points. This kind of calculation narrowly missed its check against measurements. r²SCAN gave 9 of 13 bindings within a factor of 1.5 (median error 18%), while H in Al, N in Fe, O in Ta and Ag in Al were 36 to 70% too weak. Differences between like cases had 13 of 16 signs right, but a median error of 53%, where 50% was allowed. That covers only the hosts Al, Fe, Ni, Cu, Ag, Ta and W."], "members": [{"member": "1/2⟨111⟩ 71° mixed dislocation", "PBEsol": 1.31, "r²SCAN": 1.35, "RPBE": 1.16}, {"member": "1/2⟨111⟩ edge dislocation", "PBEsol": 1.46, "r²SCAN": 1.62, "RPBE": 1.35}, {"member": "1/2⟨111⟩ screw dislocation", "PBEsol": 0.93, "r²SCAN": 0.94, "RPBE": 0.85}, {"member": "⟨100⟩ edge dislocation", "PBEsol": 2.15, "r²SCAN": 2.21, "RPBE": 1.95}], "agreement": {"margin": 0.03, "all methods": {"on_each_member's_sign": {"agree": 4, "disagree": 0}, "on_each_pair's_order": {"agree": 6, "disagree": 0}}, "r²SCAN against PBEsol": {"on_each_member's_sign": {"agree": 4, "disagree": 0}, "on_each_pair's_order": {"agree": 6, "disagree": 0}, "mean_difference": 0.0675, "mean_absolute_difference_as_percent_of_the_mean_size": 4.6, "mean_absolute_difference_in_changes_between_members_as_percent_of_their_mean_size": 12.3}, "RPBE against PBEsol": {"on_each_member's_sign": {"agree": 4, "disagree": 0}, "on_each_pair's_order": {"agree": 6, "disagree": 0}, "mean_difference": -0.135, "mean_absolute_difference_as_percent_of_the_mean_size": 9.2, "mean_absolute_difference_in_changes_between_members_as_percent_of_their_mean_size": 10.5}}}]}